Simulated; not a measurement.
{"series": "Core-level shifts of the host's atoms around a guest on a site of O in rutile SnO₂", "what_changes": "the guest and the charge, and with them at times the shape or the kind of site", "about": "These values are gathered from the members' own records, and the series may have further members that aren't given here. A pair of members is compared in the methods that have both. The methods disagree on it if two put it in opposite orders, each by more than any stated margin, and it's otherwise too close to tell if one is within that margin. Signs are counted likewise. A percentage is null where the mean size is within the margin. Agreement between methods doesn't show that they're right.", "quantities": [{"quantity": "the Sn 3d shift of the defect's own Sn, or else of the one whose bonds it changes most, or if our count of bonds finds none, of the one within 5.5 Å that has the largest initial-state shift, against its own site in the perfect crystal (or, if it's on none, the mean of the sites), in eV", "methods_and_checks": ["Each is a ΔSCF shift in VASP, with a whole core hole, on r²SCAN's structure in a cell of 120 sites, and is positive for a higher binding energy. A small v is a vacancy. This method missed its lab check: r²SCAN's shifts of hosts' atoms were a mean 56% off those measured for the same bonds at surfaces, at interfaces and in films, mostly too large at charged defects and too small at neutral ones, and its shifts of guests were 89% off. That of Si–H in silicon had the wrong sign, and no metal's line was checked."], "members": [{"member": "C_O(+2)", "note": "The Sn is on or near a site of its own, 1.2 Å from the nearest part of the defect, and has 3 O at 2.02 to 2.32 Å and 1 C at 2.10 Å.", "r²SCAN": 0.24, "HSE06": 0.22, "PBEsol": 0.21}, {"member": "C_O(+4)", "note": "The Sn is on or near a site of its own, 2.1 Å from the nearest part of the defect, and has 5 O at 1.99 to 2.36 Å and 1 C at 2.35 Å. In the search for starts, the same atoms had a lower state as another defect, so this one is metastable. ", "r²SCAN": 1.47, "HSE06": 1.5, "PBEsol": 1.41}, {"member": "F_O(+1)", "note": "The Sn is on or near a site of its own, 2.2 Å from the nearest part of the defect, and has 5 O at 2.01 to 2.06 Å and 1 F at 2.21 Å.", "r²SCAN": 0.75, "HSE06": 0.76, "PBEsol": 0.69}, {"member": "N_O(-1)", "note": "The Sn is on or near a site of its own, 2.0 Å from the nearest part of the defect, and has 1 N at 2.01 Å and 5 O at 2.09 to 2.10 Å.", "r²SCAN": -0.88, "HSE06": -0.9, "PBEsol": -0.81}, {"member": "S_O(0)", "note": "The Sn is on or near a site of its own, 2.3 Å from the nearest part of the defect, and has 5 O at 1.94 to 2.12 Å and 1 S at 2.31 Å.", "r²SCAN": -0.06, "HSE06": -0.06, "PBEsol": -0.05}], "agreement": {"margin": 0.1, "all methods": {"on_each_member's_sign": {"agree": 4, "disagree": 0, "too_close_to_tell": 1}, "on_each_pair's_order": {"agree": 10, "disagree": 0}}, "HSE06 against r²SCAN": {"on_each_member's_sign": {"agree": 4, "disagree": 0, "too_close_to_tell": 1}, "on_each_pair's_order": {"agree": 10, "disagree": 0}, "mean_difference": 0.0, "mean_absolute_difference_as_percent_of_the_mean_size": 2.4, "mean_absolute_difference_in_changes_between_members_as_percent_of_their_mean_size": 2.4}, "PBEsol against r²SCAN": {"on_each_member's_sign": {"agree": 4, "disagree": 0, "too_close_to_tell": 1}, "on_each_pair's_order": {"agree": 10, "disagree": 0}, "mean_difference": -0.014, "mean_absolute_difference_as_percent_of_the_mean_size": 6.8, "mean_absolute_difference_in_changes_between_members_as_percent_of_their_mean_size": 6.0}}}, {"quantity": "the O 1s shift of any O that is bonded to H, or else of the defect's own O, or else of the one whose bonds it changes most, or if our count of bonds finds none, of the one within 5.5 Å that has the largest initial-state shift, against its own site in the perfect crystal (or, if it's on none, the mean of the sites), in eV", "methods_and_checks": ["Each is a ΔSCF shift in VASP, with a whole core hole, on r²SCAN's structure in a cell of 120 sites, and is positive for a higher binding energy. A small v is a vacancy. This method missed its lab check: r²SCAN's shifts of hosts' atoms were a mean 56% off those measured for the same bonds at surfaces, at interfaces and in films, mostly too large at charged defects and too small at neutral ones, and its shifts of guests were 89% off. That of Si–H in silicon had the wrong sign, and no metal's line was checked."], "members": [{"member": "C_O(+2)", "note": "The O is on or near a site of its own, 1.3 Å from the nearest part of the defect, and has 1 C at 1.28 Å and 2 Sn at 2.14 to 2.43 Å.", "r²SCAN": 2.87, "HSE06": 2.91, "PBEsol": 2.76}, {"member": "C_O(+4)", "note": "The O is on or near a site of its own, 1.4 Å from the nearest part of the defect, and has 1 C at 1.43 Å and 2 Sn at 2.10 to 2.29 Å. In the search for starts, the same atoms had a lower state as another defect, so this one is metastable. ", "r²SCAN": 3.23, "HSE06": 3.27, "PBEsol": 3.17}, {"member": "F_O(+1)", "note": "The O is on or near a site of its own, 2.6 Å from the nearest part of the defect, and has 3 Sn at 2.04 to 2.11 Å and 1 F at 2.60 Å. It was chosen for its initial-state shift.", "r²SCAN": 0.72, "HSE06": 0.73, "PBEsol": 0.68}, {"member": "N_O(-1)", "note": "The O is on or near a site of its own, 2.7 Å from the nearest part of the defect, and has 3 Sn at 2.01 to 2.10 Å. It was chosen for its initial-state shift.", "r²SCAN": -0.76, "HSE06": -0.78, "PBEsol": -0.72}, {"member": "S_O(0)", "note": "The O is on or near a site of its own, 4.2 Å from the nearest part of the defect, and has 3 Sn at 1.94 to 2.04 Å. It was chosen for its initial-state shift. Another O shifts the other way, by -0.25 eV in r²SCAN.", "r²SCAN": 0.46, "HSE06": 0.48, "PBEsol": 0.45}], "agreement": {"margin": 0.1, "all methods": {"on_each_member's_sign": {"agree": 5, "disagree": 0}, "on_each_pair's_order": {"agree": 10, "disagree": 0}}, "HSE06 against r²SCAN": {"on_each_member's_sign": {"agree": 5, "disagree": 0}, "on_each_pair's_order": {"agree": 10, "disagree": 0}, "mean_difference": 0.018, "mean_absolute_difference_as_percent_of_the_mean_size": 1.6, "mean_absolute_difference_in_changes_between_members_as_percent_of_their_mean_size": 1.4}, "PBEsol against r²SCAN": {"on_each_member's_sign": {"agree": 5, "disagree": 0}, "on_each_pair's_order": {"agree": 10, "disagree": 0}, "mean_difference": -0.036, "mean_absolute_difference_as_percent_of_the_mean_size": 3.2, "mean_absolute_difference_in_changes_between_members_as_percent_of_their_mean_size": 3.4}}}]}